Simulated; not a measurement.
{"property": "migration barrier, by several methods", "host": "C", "host_structure": "diamond-cubic", "defect": "interstitial N", "charge": 0, "unpaired_electrons": 1, "definition": "The highest point of the lowest path that was found on which the guest can travel without end in at least one direction, counted from the defect's lowest form (a form is a relaxed local minimum), at a fixed charge and spin. As for diffusion in equilibrium, the path needn't pass through that form, though a guest that starts there has to get out of it first. The guest may take a host atom's site while that atom stays beside it (within 3.3 Å for the lowest form, unless the path has a lower one, and about 4.7 Å on the way, or 0.3 Å more in the larger cell). It leaves out the energy to form the defect, and any trapping at others. That path is r²SCAN's, for travel in all three dimensions. A rough first look in r²SCAN tried the charges +3, +1, 0 and −1, and set aside +3, for which it had no lowest form that held its carriers. This one was taken as the lowest of the rest over part of the gap. It needn't be the stable one at a given Fermi level.", "in_every_method": "The structures are r²SCAN's, in fixed supercells on the host's r²SCAN lattice, and the other methods' values are at those. A method shares the doubts of those that it builds on. There is no zero-point, thermal or spin–orbit term, and the two functionals have no added dispersion term. The number of unpaired electrons is held.", "check_against_measurements": "The measured barriers were of guests and vacancies, mostly in silicon, all under 2.1 eV, and none of a halogen. RPA+ and CCSD(T) came no nearer than r²SCAN. The search can miss a lower form or path, which no later method would mend, and a measured barrier can include trapping or be along a harder direction.", "methods": [{"method": "r²SCAN", "program": "dft", "how": "Plane-wave PAW DFT, on the host's r²SCAN lattice, with the supercell fixed and all atoms free. Forms were relaxed from many starts and joined by climbing-image elastic bands, in r²SCAN at 420 eV, in 128 sites with one mean-value k-point. The search then went on from its low forms and hops in 432 sites with the Γ point. In all it took 72 relaxations and 74 bands in r²SCAN. r²SCAN's barrier is from single points on the deciding structures, at 520 eV with one mean-value k-point. Those runs were made earlier, and aren't among the times below.", "known_error": "It missed 20 measured barriers in covalent semiconductors by 0.11 eV on average (at worst 0.75 too low).", "barrier_eV": 1.92}, {"method": "HSE06", "program": "dft", "how": "r²SCAN's value, plus the change from r²SCAN to HSE06 in self-consistent single points, in 128 sites at 520 eV with one mean-value k-point.", "known_error": "It missed 20 measured barriers in covalent semiconductors by 0.14 eV on average (at worst 0.76 too low).", "barrier_eV": 1.93}, {"method": "RPA+ on r²SCAN's orbitals", "program": "dft", "how": "r²SCAN's value, plus the change from r²SCAN to exact exchange with random-phase correlation and a local short-range correction, evaluated once on r²SCAN's orbitals. That is for the whole cell of 128 sites at 500 eV, without the cores' correlation, at the one k-point (½, ½, 0).", "known_error": "It missed 19 measured barriers in covalent semiconductors by 0.11 eV on average (at worst 0.78 too low). Another k-point moved its change by up to 0.24 eV in a test with a small gap, and by 0.03 or less in four others.", "doubts": ["Some of these results are doubtful; see the notes after them."], "barrier_eV": 1.8, "each_run_with_its_scf": ["24.4 minutes on 32 vCPUs, with 29 GiB", "24.0 minutes on 32 vCPUs, with 29 GiB"], "notes_on_the_results": {"doubts": ["The program warned of lost_moment, as given below."]}}, {"method": "RPA+ on HSE06's orbitals", "program": "dft", "how": "HSE06's value, plus the change from HSE06 to exact exchange with random-phase correlation and a local short-range correction, evaluated once on HSE06's orbitals. That is for the whole cell of 128 sites at 500 eV, without the cores' correlation, at the one k-point (½, ½, 0).", "known_error": "It missed 20 measured barriers in covalent semiconductors by 0.11 eV on average (at worst 0.77 too low). Other k-points moved its change by up to 0.05 eV in five hops in Si and Ge.", "doubts": ["Some of these results are doubtful; see the notes after them."], "barrier_eV": 1.83, "each_run_with_its_scf": ["29.8 minutes on 32 vCPUs, with 36 GiB", "26.6 minutes on 32 vCPUs, with 36 GiB"], "notes_on_the_results": {"doubts": ["The program warned of lost_moment, as given below."]}}, {"method": "CCSD(T) embedded in RPA+", "program": "dft", "how": "The value in RPA+ on HSE06's orbitals, plus the change when coupled cluster with singles, doubles and perturbative triples replaces it for 43 electrons on and around 1 N and 6 C, in the same cell and at the same k-point. It keeps about 8 to 11 virtual natural orbitals for each occupied one, with an MP2 correction for more. The rest of the crystal stays in RPA+.", "known_error": "It missed 20 measured barriers in covalent semiconductors by 0.11 eV on average (at worst 0.73 too low). A larger region or more virtual orbitals moved it by up to 0.03 eV in five simple closed-shell hops.", "doubts": ["Some of these results are doubtful; see the notes after them."], "barrier_eV": 1.85, "each_run_with_its_scf_and_rpa": ["56.4 minutes on 32 vCPUs, with 39 GiB", "55.0 minutes on 32 vCPUs, with 39 GiB"], "notes_on_the_results": {"doubts": ["The program warned of lost_moment, as given below."]}}], "warnings_in_those_runs": {"lost_moment": "An atom or the cell lost its initial magnetic moment.", "correlation_precision": "With these settings, the correlated method runs partly below double precision."}, "structures": {"about": "r²SCAN's places in the smaller cell, in Å, of the atoms near the change, at the minimum and then at the saddle, where like atoms are paired by nearness. The saddle needn't lie beside the minimum, so the arrows needn't show a single hop, and an atom's periodic image may be nearer to the guest than the place that is shown. A star marks CCSD(T)'s region.", "unit_cell_ang": [[3.56, 0.0, 0.0], [0.0, 3.56, 0.0], [0.0, 0.0, 3.56]], "supercell_ang": [[0.0, 7.12, 7.12], [7.12, 0.0, 7.12], [7.12, 7.12, 0.0]], "atoms": ["N* 0.00 0.00 0.00 → 0.06 -0.35 0.02", "C* -1.26 0.01 0.00 → -1.07 0.18 -0.16", "C* 0.47 -0.91 0.92 → 0.48 -1.03 1.06", "C* 0.47 0.92 -0.91 → 0.29 0.96 -0.96", "C* -1.76 0.94 0.93 → -1.67 0.95 0.89", "C* -1.76 -0.92 -0.93 → -1.72 -0.85 -0.98", "C* 1.22 -1.82 0.01 → 1.25 -1.88 0.07", "C 1.22 0.02 -1.82 → 1.15 0.02 -1.80", "C -2.53 1.83 0.01 → -2.50 1.83 0.00", "C 1.22 0.00 1.83 → 1.21 -0.02 1.87", "C 1.22 1.83 -0.01 → 1.13 1.79 0.00", "C -2.53 0.02 1.82 → -2.47 0.01 1.79", "C -2.53 0.00 -1.82 → -2.53 0.02 -1.84", "C -2.53 -1.81 -0.01 → -2.47 -1.76 -0.01", "C 2.08 -0.89 -0.90 → 2.06 -0.90 -0.88", "C -0.63 1.75 -1.74 → -0.67 1.82 -1.81", "C -0.68 -1.74 -1.74 → -0.67 -1.73 -1.75", "C -0.63 -1.73 1.74 → -0.62 -1.79 1.81", "C 2.08 0.91 0.90 → 2.04 0.89 0.90", "C 0.24 -2.64 -0.87 → 0.25 -2.65 -0.86", "C -3.39 0.91 -0.90 → -3.37 0.91 -0.91", "C -3.39 -0.89 0.91 → -3.35 -0.88 0.89", "C -0.68 1.75 1.75 → -0.66 1.77 1.76", "C -1.55 2.66 -0.87 → -1.56 2.69 -0.90", "C -1.55 0.88 -2.65 → -1.56 0.91 -2.69", "C 0.24 -0.86 -2.65 → 0.23 -0.87 -2.66", "C 0.24 0.88 2.65 → 0.24 0.88 2.67", "C -1.55 -0.86 2.65 → -1.53 -0.87 2.66", "C -1.55 -2.64 0.87 → -1.53 -2.64 0.88", "C 0.24 2.66 0.87 → 0.23 2.67 0.88", "C 2.95 0.01 0.00 → 2.92 0.00 0.01", "C -4.25 0.01 0.00 → -4.24 0.01 0.00", "C 2.06 -2.68 0.89 → 2.09 -2.73 0.91", "C -0.65 -3.54 0.00 → -0.65 -3.54 0.01"]}, "run_times": ["r²SCAN single point, in the DFT code, 2 runs (129 atoms): 10 to 12 s each on 16 vCPUs (AMD EPYC).", "HSE06 single point, in the DFT code, 2 runs (129 atoms): 49 to 54 s each on 16 vCPUs (AMD EPYC).", "RPA+ single point on r²SCAN's orbitals, in the DFT code, 2 runs (129 atoms): 1,439 to 1,464 s each on 32 vCPUs (AMD EPYC).", "RPA+ single point on HSE06's orbitals, in the DFT code, 2 runs (129 atoms): 1,598 to 1,788 s each on 32 vCPUs (AMD EPYC).", "CCSD(T) within RPA+ single point on HSE06's orbitals, in the DFT code, 2 runs (129 atoms): 3,303 to 3,387 s each on 32 vCPUs (AMD EPYC)."]}